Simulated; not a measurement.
{"series": "Diffusion of S in place of Si, with one Si vacancy, along interfaces of TiSi2 (C54)", "what_changes": "the liner or cap", "about": "These values are gathered from the members' own records, and the series may have further members that aren't given here. A pair of members is compared in the methods that have both. The methods disagree on it if two put it in opposite orders, each by more than any stated margin, and it's otherwise too close to tell if one is within that margin. Signs are counted likewise. A percentage is null where the mean size is within the margin. Agreement between methods doesn't show that they're right.", "quantities": [{"quantity": "migration barrier in the easiest direction, in eV", "methods_and_checks": [{"for": ["coherent interface of C54 TiSi2(001) with O-terminated α-quartz SiO2(0001)", "coincidence interface of C54 TiSi2(001) with N-terminated wurtzite AlN(000-1)", "coincidence interface of C54 TiSi2(001) with Ru(0001)", "coincidence interface of C54 TiSi2(001) with Si-terminated 3C-SiC(111)", "coincidence interface of C54 TiSi2(001) with Ta-terminated WC-type TaN(0001)", "coincidence interface of C54 TiSi2(001) with Ti-terminated TiN(111)", "coincidence interface of C54 TiSi2(001) with bcc Ta(110)"], "about": "r²SCAN forms and saddles in the DFT code, from a learned potential's search, with the other methods as single points on those structures, scaled to their own lattices. They're at 0 K, with one defect in a small periodic cell. Each migration barrier counts from the lowest state in its own cell, so an interface that binds the mover can have a higher one than the crystal and still carry more. A migration barrier leaves out the cost of forming the defect. Antisites weren't sought beside a guest, while one of the host's own defects stands for any small group that was found with that atom less or more. Guests weren't tried inside the liner or cap. This sort missed its lab check, of activation energies along wires' interfaces. Differences between liners or caps were off by 0.39 eV, or 128% of their measured size. Real liners and caps are often amorphous, and ours are crystals."}, {"for": ["coincidence interface of C54 TiSi2(001) with hcp Co(0001)"], "about": "Each migration barrier counts from the lowest state in its own cell, so an interface that binds the mover can have a higher one than the crystal and still carry more. A migration barrier leaves out the cost of forming the defect. Antisites weren't sought beside a guest, while one of the host's own defects stands for any small group that was found with that atom less or more. Guests weren't tried inside the liner or cap. This sort missed its lab check, of activation energies along wires' interfaces. Differences between liners or caps were off by 0.39 eV, or 128% of their measured size. Real liners and caps are often amorphous, and ours are crystals."}, {"for": ["coincidence interface of C54 TiSi2(001) with two sheets of graphene"], "about": "r²SCAN+rVV10 forms and saddles in the DFT code, from a learned potential's search, with the other methods as single points on those structures, scaled to their own lattices. They're at 0 K, with one defect in a small periodic cell. Each migration barrier counts from the lowest state in its own cell, so an interface that binds the mover can have a higher one than the crystal and still carry more. A migration barrier leaves out the cost of forming the defect. Antisites weren't sought beside a guest, while one of the host's own defects stands for any small group that was found with that atom less or more. Guests weren't tried inside the liner or cap. This sort missed its lab check, of activation energies along wires' interfaces. Differences between liners or caps were off by 0.39 eV, or 128% of their measured size. Real liners and caps are often amorphous, and ours are crystals."}], "members": [{"member": "coherent interface of C54 TiSi2(001) with O-terminated α-quartz SiO2(0001)", "note": "For S in place of Si, with one Si vacancy, at the interface: its highest hop along [110] moves 5 atoms at once, by 7.2 Å in all, in a cell only 8.2 Å wide, so its barrier may depend on that width.", "r²SCAN": 2.26, "PBEsol": 2.14, "RPBE": 2.15}, {"member": "coincidence interface of C54 TiSi2(001) with N-terminated wurtzite AlN(000-1)", "note": "Unlike atoms of the wire have changed places beside the clean interface, so some may lie on the other element's sites. Sites here are named by their atoms in the clean cell. So a guest or vacancy in such an atom's place is really on the other sublattice, and its binding includes that antisite's removal, while the other element in its place restores the crystal's order.", "r²SCAN": 2.15, "PBEsol": 2.31, "RPBE": 1.96}, {"member": "coincidence interface of C54 TiSi2(001) with Ru(0001)", "r²SCAN": 0.44, "PBEsol": 0.51, "RPBE": 0.46}, {"member": "coincidence interface of C54 TiSi2(001) with Si-terminated 3C-SiC(111)", "note": "The clean interface already has Ti on a site of the crystal's Si (0.8 Å from the plane) and Si on a site of the crystal's Ti (1.4 Å from the plane). Sites here are named by their atoms in the clean cell. So a guest or vacancy in such an atom's place is really on the other sublattice, and its binding includes that antisite's removal, while the other element in its place restores the crystal's order.", "r²SCAN": 2.41, "PBEsol": 2.41, "RPBE": 2.22}, {"member": "coincidence interface of C54 TiSi2(001) with Ta-terminated WC-type TaN(0001)", "note": "For S in place of Si, with one Si vacancy, at the interface: in r²SCAN, the cell without the defect is magnetic, which may be an artefact.", "r²SCAN": 3.43, "PBEsol": 3.42, "RPBE": 3.13}, {"member": "coincidence interface of C54 TiSi2(001) with Ti-terminated TiN(111)", "note": "For S in place of Si, with one Si vacancy, at the interface: in r²SCAN and RPBE, the cell without the defect is magnetic, which may be an artefact. For S in place of Si, with one Si vacancy, at the interface: the final single point at its lowest form is magnetic, which lowers it by 0.14 eV in r²SCAN, and it wasn't relaxed in that state. For S in place of Si, with one Si vacancy, at the interface: the final single point at its highest point along [110] is magnetic, which lowers it by 0.25 eV in r²SCAN, and it wasn't relaxed in that state. At the interface a lone Si vacancy's lowest form has antisites in r²SCAN. Those weren't sought systematically beside the guest, so the pair may be only metastable, and its values don't compare with that vacancy's.", "r²SCAN": 3.4, "PBEsol": 3.33, "RPBE": 3.11}, {"member": "coincidence interface of C54 TiSi2(001) with bcc Ta(110)", "r²SCAN": 2.86, "PBEsol": 2.84, "RPBE": 2.53}, {"member": "coincidence interface of C54 TiSi2(001) with hcp Co(0001)"}, {"member": "coincidence interface of C54 TiSi2(001) with two sheets of graphene", "note": "For S in place of Si, with one Si vacancy, at the interface: in RPBE+D4, the program warns that its dispersion energy at its highest point along [110] may not compare with other structures'. The clean interface already has Si on a site of the crystal's Ti (2.0 Å from the plane). Sites here are named by their atoms in the clean cell. So a guest or vacancy in such an atom's place is really on the other sublattice, and its binding includes that antisite's removal, while the other element in its place restores the crystal's order.", "r²SCAN+rVV10": 2.62, "rev-vdW-DF2": 2.37, "RPBE+D4": 2.18}]}, {"quantity": "segregation energy of the lowest state, in eV (negative where it's bound)", "methods_and_checks": [{"for": ["coherent interface of C54 TiSi2(001) with O-terminated α-quartz SiO2(0001)", "coincidence interface of C54 TiSi2(001) with N-terminated wurtzite AlN(000-1)", "coincidence interface of C54 TiSi2(001) with Ru(0001)", "coincidence interface of C54 TiSi2(001) with Si-terminated 3C-SiC(111)", "coincidence interface of C54 TiSi2(001) with Ta-terminated WC-type TaN(0001)", "coincidence interface of C54 TiSi2(001) with Ti-terminated TiN(111)", "coincidence interface of C54 TiSi2(001) with bcc Ta(110)"], "about": "r²SCAN forms and saddles in the DFT code, from a learned potential's search, with the other methods as single points on those structures, scaled to their own lattices. They're at 0 K, with one defect in a small periodic cell. Each migration barrier counts from the lowest state in its own cell, so an interface that binds the mover can have a higher one than the crystal and still carry more. A migration barrier leaves out the cost of forming the defect. Antisites weren't sought beside a guest, while one of the host's own defects stands for any small group that was found with that atom less or more. Guests weren't tried inside the liner or cap. This sort missed its lab check, of activation energies along wires' interfaces. Differences between liners or caps were off by 0.39 eV, or 128% of their measured size. Real liners and caps are often amorphous, and ours are crystals. "}, {"for": ["coincidence interface of C54 TiSi2(001) with hcp Co(0001)"], "about": "Each migration barrier counts from the lowest state in its own cell, so an interface that binds the mover can have a higher one than the crystal and still carry more. A migration barrier leaves out the cost of forming the defect. Antisites weren't sought beside a guest, while one of the host's own defects stands for any small group that was found with that atom less or more. Guests weren't tried inside the liner or cap. This sort missed its lab check, of activation energies along wires' interfaces. Differences between liners or caps were off by 0.39 eV, or 128% of their measured size. Real liners and caps are often amorphous, and ours are crystals. "}, {"for": ["coincidence interface of C54 TiSi2(001) with two sheets of graphene"], "about": "r²SCAN+rVV10 forms and saddles in the DFT code, from a learned potential's search, with the other methods as single points on those structures, scaled to their own lattices. They're at 0 K, with one defect in a small periodic cell. Each migration barrier counts from the lowest state in its own cell, so an interface that binds the mover can have a higher one than the crystal and still carry more. A migration barrier leaves out the cost of forming the defect. Antisites weren't sought beside a guest, while one of the host's own defects stands for any small group that was found with that atom less or more. Guests weren't tried inside the liner or cap. This sort missed its lab check, of activation energies along wires' interfaces. Differences between liners or caps were off by 0.39 eV, or 128% of their measured size. Real liners and caps are often amorphous, and ours are crystals. "}], "members": [{"member": "coherent interface of C54 TiSi2(001) with O-terminated α-quartz SiO2(0001)", "note": "For S in place of Si, with one Si vacancy, at the interface: its highest hop along [110] moves 5 atoms at once, by 7.2 Å in all, in a cell only 8.2 Å wide, so its barrier may depend on that width.", "r²SCAN": -2.81, "PBEsol": -2.76, "RPBE": -2.78}, {"member": "coincidence interface of C54 TiSi2(001) with N-terminated wurtzite AlN(000-1)", "note": "Unlike atoms of the wire have changed places beside the clean interface, so some may lie on the other element's sites. Sites here are named by their atoms in the clean cell. So a guest or vacancy in such an atom's place is really on the other sublattice, and its binding includes that antisite's removal, while the other element in its place restores the crystal's order.", "r²SCAN": -2.09, "PBEsol": -2.07, "RPBE": -1.87}, {"member": "coincidence interface of C54 TiSi2(001) with Ru(0001)", "r²SCAN": -0.31, "PBEsol": -0.29, "RPBE": -0.28}, {"member": "coincidence interface of C54 TiSi2(001) with Si-terminated 3C-SiC(111)", "note": "The clean interface already has Ti on a site of the crystal's Si (0.8 Å from the plane) and Si on a site of the crystal's Ti (1.4 Å from the plane). Sites here are named by their atoms in the clean cell. So a guest or vacancy in such an atom's place is really on the other sublattice, and its binding includes that antisite's removal, while the other element in its place restores the crystal's order.", "r²SCAN": -2.49, "PBEsol": -2.35, "RPBE": -2.27}, {"member": "coincidence interface of C54 TiSi2(001) with Ta-terminated WC-type TaN(0001)", "note": "For S in place of Si, with one Si vacancy, at the interface: in r²SCAN, the cell without the defect is magnetic, which may be an artefact.", "r²SCAN": -2.77, "PBEsol": -2.6, "RPBE": -2.46}, {"member": "coincidence interface of C54 TiSi2(001) with Ti-terminated TiN(111)", "note": "For S in place of Si, with one Si vacancy, at the interface: in r²SCAN and RPBE, the cell without the defect is magnetic, which may be an artefact. For S in place of Si, with one Si vacancy, at the interface: the final single point at its lowest form is magnetic, which lowers it by 0.14 eV in r²SCAN, and it wasn't relaxed in that state. For S in place of Si, with one Si vacancy, at the interface: the final single point at its highest point along [110] is magnetic, which lowers it by 0.25 eV in r²SCAN, and it wasn't relaxed in that state. At the interface a lone Si vacancy's lowest form has antisites in r²SCAN. Those weren't sought systematically beside the guest, so the pair may be only metastable, and its values don't compare with that vacancy's.", "r²SCAN": -2.69, "PBEsol": -2.52, "RPBE": -2.44}, {"member": "coincidence interface of C54 TiSi2(001) with bcc Ta(110)", "r²SCAN": -2.22, "PBEsol": -2.12, "RPBE": -1.95}, {"member": "coincidence interface of C54 TiSi2(001) with hcp Co(0001)"}, {"member": "coincidence interface of C54 TiSi2(001) with two sheets of graphene", "note": "For S in place of Si, with one Si vacancy, at the interface: in RPBE+D4, the program warns that its dispersion energy at its highest point along [110] may not compare with other structures'. The clean interface already has Si on a site of the crystal's Ti (2.0 Å from the plane). Sites here are named by their atoms in the clean cell. So a guest or vacancy in such an atom's place is really on the other sublattice, and its binding includes that antisite's removal, while the other element in its place restores the crystal's order.", "r²SCAN+rVV10": -3.03, "rev-vdW-DF2": -2.67, "RPBE+D4": -2.84}]}, {"quantity": "migration barrier in the easiest direction less the perfect crystal's, in eV", "methods_and_checks": [{"for": ["coherent interface of C54 TiSi2(001) with O-terminated α-quartz SiO2(0001)", "coincidence interface of C54 TiSi2(001) with N-terminated wurtzite AlN(000-1)", "coincidence interface of C54 TiSi2(001) with Ru(0001)", "coincidence interface of C54 TiSi2(001) with Si-terminated 3C-SiC(111)", "coincidence interface of C54 TiSi2(001) with Ta-terminated WC-type TaN(0001)", "coincidence interface of C54 TiSi2(001) with Ti-terminated TiN(111)", "coincidence interface of C54 TiSi2(001) with bcc Ta(110)"], "about": "r²SCAN forms and saddles in the DFT code, from a learned potential's search, with the other methods as single points on those structures, scaled to their own lattices. They're at 0 K, with one defect in a small periodic cell. Each migration barrier counts from the lowest state in its own cell, so an interface that binds the mover can have a higher one than the crystal and still carry more. A migration barrier leaves out the cost of forming the defect. Antisites weren't sought beside a guest, while one of the host's own defects stands for any small group that was found with that atom less or more. Guests weren't tried inside the liner or cap. This sort missed its lab check, of activation energies along wires' interfaces. Differences between liners or caps were off by 0.39 eV, or 128% of their measured size. Real liners and caps are often amorphous, and ours are crystals."}, {"for": ["coincidence interface of C54 TiSi2(001) with hcp Co(0001)"], "about": "Each migration barrier counts from the lowest state in its own cell, so an interface that binds the mover can have a higher one than the crystal and still carry more. A migration barrier leaves out the cost of forming the defect. Antisites weren't sought beside a guest, while one of the host's own defects stands for any small group that was found with that atom less or more. Guests weren't tried inside the liner or cap. This sort missed its lab check, of activation energies along wires' interfaces. Differences between liners or caps were off by 0.39 eV, or 128% of their measured size. Real liners and caps are often amorphous, and ours are crystals."}, {"for": ["coincidence interface of C54 TiSi2(001) with two sheets of graphene"], "about": "r²SCAN+rVV10 forms and saddles in the DFT code, from a learned potential's search, with the other methods as single points on those structures, scaled to their own lattices. They're at 0 K, with one defect in a small periodic cell. Each migration barrier counts from the lowest state in its own cell, so an interface that binds the mover can have a higher one than the crystal and still carry more. A migration barrier leaves out the cost of forming the defect. Antisites weren't sought beside a guest, while one of the host's own defects stands for any small group that was found with that atom less or more. Guests weren't tried inside the liner or cap. This sort missed its lab check, of activation energies along wires' interfaces. Differences between liners or caps were off by 0.39 eV, or 128% of their measured size. Real liners and caps are often amorphous, and ours are crystals."}], "members": [{"member": "coherent interface of C54 TiSi2(001) with O-terminated α-quartz SiO2(0001)", "note": "For S in place of Si, with one Si vacancy, at the interface: its highest hop along [110] moves 5 atoms at once, by 7.2 Å in all, in a cell only 8.2 Å wide, so its barrier may depend on that width.", "r²SCAN": 1.37, "PBEsol": 1.15, "RPBE": 1.26}, {"member": "coincidence interface of C54 TiSi2(001) with N-terminated wurtzite AlN(000-1)", "note": "Unlike atoms of the wire have changed places beside the clean interface, so some may lie on the other element's sites. Sites here are named by their atoms in the clean cell. So a guest or vacancy in such an atom's place is really on the other sublattice, and its binding includes that antisite's removal, while the other element in its place restores the crystal's order.", "r²SCAN": 1.26, "PBEsol": 1.33, "RPBE": 1.08}, {"member": "coincidence interface of C54 TiSi2(001) with Ru(0001)", "r²SCAN": -0.45, "PBEsol": -0.48, "RPBE": -0.43}, {"member": "coincidence interface of C54 TiSi2(001) with Si-terminated 3C-SiC(111)", "note": "The clean interface already has Ti on a site of the crystal's Si (0.8 Å from the plane) and Si on a site of the crystal's Ti (1.4 Å from the plane). Sites here are named by their atoms in the clean cell. So a guest or vacancy in such an atom's place is really on the other sublattice, and its binding includes that antisite's removal, while the other element in its place restores the crystal's order.", "r²SCAN": 1.52, "PBEsol": 1.42, "RPBE": 1.34}, {"member": "coincidence interface of C54 TiSi2(001) with Ta-terminated WC-type TaN(0001)", "note": "For S in place of Si, with one Si vacancy, at the interface: in r²SCAN, the cell without the defect is magnetic, which may be an artefact.", "r²SCAN": 2.54, "PBEsol": 2.44, "RPBE": 2.25}, {"member": "coincidence interface of C54 TiSi2(001) with Ti-terminated TiN(111)", "note": "For S in place of Si, with one Si vacancy, at the interface: in r²SCAN and RPBE, the cell without the defect is magnetic, which may be an artefact. For S in place of Si, with one Si vacancy, at the interface: the final single point at its lowest form is magnetic, which lowers it by 0.14 eV in r²SCAN, and it wasn't relaxed in that state. For S in place of Si, with one Si vacancy, at the interface: the final single point at its highest point along [110] is magnetic, which lowers it by 0.25 eV in r²SCAN, and it wasn't relaxed in that state. At the interface a lone Si vacancy's lowest form has antisites in r²SCAN. Those weren't sought systematically beside the guest, so the pair may be only metastable, and its values don't compare with that vacancy's.", "r²SCAN": 2.51, "PBEsol": 2.35, "RPBE": 2.23}, {"member": "coincidence interface of C54 TiSi2(001) with bcc Ta(110)", "r²SCAN": 1.97, "PBEsol": 1.85, "RPBE": 1.64}, {"member": "coincidence interface of C54 TiSi2(001) with hcp Co(0001)"}, {"member": "coincidence interface of C54 TiSi2(001) with two sheets of graphene", "note": "For S in place of Si, with one Si vacancy, at the interface: in RPBE+D4, the program warns that its dispersion energy at its highest point along [110] may not compare with other structures'. The clean interface already has Si on a site of the crystal's Ti (2.0 Å from the plane). Sites here are named by their atoms in the clean cell. So a guest or vacancy in such an atom's place is really on the other sublattice, and its binding includes that antisite's removal, while the other element in its place restores the crystal's order.", "r²SCAN+rVV10": 1.71, "rev-vdW-DF2": 1.56, "RPBE+D4": 1.12}]}, {"quantity": "activation energy of that mover's dilute flux in the easiest direction less the perfect crystal's, in eV (with the segregation energy counted)", "methods_and_checks": [{"for": ["coherent interface of C54 TiSi2(001) with O-terminated α-quartz SiO2(0001)", "coincidence interface of C54 TiSi2(001) with N-terminated wurtzite AlN(000-1)", "coincidence interface of C54 TiSi2(001) with Ru(0001)", "coincidence interface of C54 TiSi2(001) with Si-terminated 3C-SiC(111)", "coincidence interface of C54 TiSi2(001) with Ta-terminated WC-type TaN(0001)", "coincidence interface of C54 TiSi2(001) with Ti-terminated TiN(111)", "coincidence interface of C54 TiSi2(001) with bcc Ta(110)"], "about": "r²SCAN forms and saddles in the DFT code, from a learned potential's search, with the other methods as single points on those structures, scaled to their own lattices. They're at 0 K, with one defect in a small periodic cell. Each migration barrier counts from the lowest state in its own cell, so an interface that binds the mover can have a higher one than the crystal and still carry more. A migration barrier leaves out the cost of forming the defect. Antisites weren't sought beside a guest, while one of the host's own defects stands for any small group that was found with that atom less or more. Guests weren't tried inside the liner or cap. This sort missed its lab check, of activation energies along wires' interfaces. Differences between liners or caps were off by 0.39 eV, or 128% of their measured size. Real liners and caps are often amorphous, and ours are crystals. "}, {"for": ["coincidence interface of C54 TiSi2(001) with hcp Co(0001)"], "about": "Each migration barrier counts from the lowest state in its own cell, so an interface that binds the mover can have a higher one than the crystal and still carry more. A migration barrier leaves out the cost of forming the defect. Antisites weren't sought beside a guest, while one of the host's own defects stands for any small group that was found with that atom less or more. Guests weren't tried inside the liner or cap. This sort missed its lab check, of activation energies along wires' interfaces. Differences between liners or caps were off by 0.39 eV, or 128% of their measured size. Real liners and caps are often amorphous, and ours are crystals. "}, {"for": ["coincidence interface of C54 TiSi2(001) with two sheets of graphene"], "about": "r²SCAN+rVV10 forms and saddles in the DFT code, from a learned potential's search, with the other methods as single points on those structures, scaled to their own lattices. They're at 0 K, with one defect in a small periodic cell. Each migration barrier counts from the lowest state in its own cell, so an interface that binds the mover can have a higher one than the crystal and still carry more. A migration barrier leaves out the cost of forming the defect. Antisites weren't sought beside a guest, while one of the host's own defects stands for any small group that was found with that atom less or more. Guests weren't tried inside the liner or cap. This sort missed its lab check, of activation energies along wires' interfaces. Differences between liners or caps were off by 0.39 eV, or 128% of their measured size. Real liners and caps are often amorphous, and ours are crystals. "}], "members": [{"member": "coherent interface of C54 TiSi2(001) with O-terminated α-quartz SiO2(0001)", "note": "For S in place of Si, with one Si vacancy, at the interface: its highest hop along [110] moves 5 atoms at once, by 7.2 Å in all, in a cell only 8.2 Å wide, so its barrier may depend on that width.", "r²SCAN": -1.45, "PBEsol": -1.61, "RPBE": -1.51}, {"member": "coincidence interface of C54 TiSi2(001) with N-terminated wurtzite AlN(000-1)", "note": "Unlike atoms of the wire have changed places beside the clean interface, so some may lie on the other element's sites. Sites here are named by their atoms in the clean cell. So a guest or vacancy in such an atom's place is really on the other sublattice, and its binding includes that antisite's removal, while the other element in its place restores the crystal's order.", "r²SCAN": -0.83, "PBEsol": -0.75, "RPBE": -0.8}, {"member": "coincidence interface of C54 TiSi2(001) with Ru(0001)", "r²SCAN": -0.76, "PBEsol": -0.77, "RPBE": -0.71}, {"member": "coincidence interface of C54 TiSi2(001) with Si-terminated 3C-SiC(111)", "note": "The clean interface already has Ti on a site of the crystal's Si (0.8 Å from the plane) and Si on a site of the crystal's Ti (1.4 Å from the plane). Sites here are named by their atoms in the clean cell. So a guest or vacancy in such an atom's place is really on the other sublattice, and its binding includes that antisite's removal, while the other element in its place restores the crystal's order.", "r²SCAN": -0.98, "PBEsol": -0.92, "RPBE": -0.93}, {"member": "coincidence interface of C54 TiSi2(001) with Ta-terminated WC-type TaN(0001)", "note": "For S in place of Si, with one Si vacancy, at the interface: in r²SCAN, the cell without the defect is magnetic, which may be an artefact.", "r²SCAN": -0.22, "PBEsol": -0.16, "RPBE": -0.21}, {"member": "coincidence interface of C54 TiSi2(001) with Ti-terminated TiN(111)", "note": "For S in place of Si, with one Si vacancy, at the interface: in r²SCAN and RPBE, the cell without the defect is magnetic, which may be an artefact. For S in place of Si, with one Si vacancy, at the interface: the final single point at its lowest form is magnetic, which lowers it by 0.14 eV in r²SCAN, and it wasn't relaxed in that state. For S in place of Si, with one Si vacancy, at the interface: the final single point at its highest point along [110] is magnetic, which lowers it by 0.25 eV in r²SCAN, and it wasn't relaxed in that state. At the interface a lone Si vacancy's lowest form has antisites in r²SCAN. Those weren't sought systematically beside the guest, so the pair may be only metastable, and its values don't compare with that vacancy's.", "r²SCAN": -0.18, "PBEsol": -0.17, "RPBE": -0.21}, {"member": "coincidence interface of C54 TiSi2(001) with bcc Ta(110)", "r²SCAN": -0.25, "PBEsol": -0.28, "RPBE": -0.3}, {"member": "coincidence interface of C54 TiSi2(001) with hcp Co(0001)"}, {"member": "coincidence interface of C54 TiSi2(001) with two sheets of graphene", "note": "For S in place of Si, with one Si vacancy, at the interface: in RPBE+D4, the program warns that its dispersion energy at its highest point along [110] may not compare with other structures'. The clean interface already has Si on a site of the crystal's Ti (2.0 Å from the plane). Sites here are named by their atoms in the clean cell. So a guest or vacancy in such an atom's place is really on the other sublattice, and its binding includes that antisite's removal, while the other element in its place restores the crystal's order.", "r²SCAN+rVV10": -1.32, "rev-vdW-DF2": -1.11, "RPBE+D4": -1.72}]}]}